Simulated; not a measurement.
{"subject": "a clean grain boundary", "material": "MoSi2 (C11b)", "boundary": "(114)[1-10] symmetric tilt boundary", "method": "Plane-wave PAW DFT in our DFT code, at 0 K, without vibrations or spin–orbit coupling. The cell is a periodic bicrystal of 48 atoms, with two equivalent boundaries about 12 Å apart. r²SCAN relaxed its atoms (to 0.01 eV/Å, from a shaken start in place of the program's test for saddles) and its third vector, with the other two held at r²SCAN's bulk lattice. The boundary's energy is the bicrystal's excess over the perfect crystal, on the same k-points in the plane. The work of separation is the energy to part one boundary into two faces in the same repeat, so it has no plastic work and no larger reconstruction. The faces are as the cut leaves them, and may keep part of the boundary. r²SCAN relaxed the faces on a coarser mesh, and their energy is on the bicrystal's. The values in PBEsol and RPBE are single points on r²SCAN's structures, scaled evenly to each method's own bulk volume. The bicrystal's mesh has 120 k-points, a Gaussian smearing of 0.15 eV is extrapolated to none, and the smooth cutoff's middle is 450 eV in r²SCAN, 450 eV in PBEsol and 450 eV in RPBE. The search for lower electronic states was on for these energies.", "search": "Potentials only proposed the structures. 1,201 trials, many with annealing, varied the grains' slide and the boundary's number of atoms, in repeats of up to 3 coincidence cells, at the crystal's own composition. Most ran on the learned potential NEP89, and the learned potential PET-MAD ranked the best. The first two searches, which were independent, ended on the same energy. r²SCAN relaxed 7 candidates, and this is the lowest that ended soundly, or the simplest within 0.003 J/m² plus 0.7% of it. The cut is the weakest that the potential found among 31 flat and wavy ones, with the two weakest compared in r²SCAN.", "lab_check": "Our energies of conducting compounds' boundaries have no lab check, as we found no usable measurement.", "our_tests": "These are of samples from all our crystals. Of 62 boundaries searched again, about three times as long and from other seeds, 4 fell by 3 to 5% in energy and no other by over 1%. In 30, grains 1.7 times as thick changed the energy by 1.3% on average (at most 6.5%), and the excess volume by 0.03 Å (10% of its mean). Relaxing 13 again, with no symmetry and the program's own tolerances and test for saddles, left 12 within 0.5%, while one grain of the other transformed. On six, VASP's r²SCAN was within 3% of our DFT code's in the work of separation, and in the energy within 4%, or 0.003 J/m² for a twin of 0.02.", "doubts": ["Its work of separation is an upper bound, as a larger repeat or a further search may find a weaker cut."], "geometry": {"relation": "The upper grain is the lower one turned by 180° about the boundary's normal.", "disorientation_deg": 82, "lower_grain's_directions": {"x": "[1-10]", "y": "[22-1]"}, "r²SCAN_lattice_constants_A": [3.202, 3.202, 7.818], "in_series": ["symmetric tilt about [1-10], at 82° (the tilt angle, which is 0° on (001))", "twins by 180° about the boundary's normal"]}, "boundary_energy_J_m2": {"r²SCAN": 1.928, "PBEsol": 1.957, "RPBE": 1.763}, "work_of_separation_J_m2": {"r²SCAN": 3.55, "PBEsol": 3.89, "RPBE": 3.02}, "agreement": "The methods agree on the sign of the boundary's energy, and span 10% of r²SCAN's value. The methods agree on the sign of the work of separation, and span 25% of r²SCAN's value.", "r²SCAN_form": {"about": "A bond joins unlike atoms within 3.28 Å, so any between like atoms go uncounted. An atom is disturbed if its nearest shells, of twelve or more atoms, lie, as a root mean square, over a tenth of the shortest bond from their places in either grain. A hole's radius is the distance from its middle to the nearest nucleus. Counts are for one boundary.", "excess_volume_A3_per_A2": 0.18, "repeat_in_coincidence_cells": 1, "repeat's_area_A2": 27.1, "the_boundary's_plane_is": "no mirror or glide plane", "disturbed_atoms_per_nm2": 36.9, "net_bonds_missing_per_nm2": 11.1, "bonds_cut_in_separation_per_nm2": 25.8, "shortest_distances_A": {"bicrystal": {"Mo–Mo": 3.12, "Mo–Si": 2.46, "Si–Si": 2.28}, "bulk": {"Mo–Mo": 3.2, "Mo–Si": 2.6, "Si–Si": 2.58}}, "roomiest_hole's_radius_A": {"bicrystal": 2.0, "bulk": 1.73}}, "r²SCAN_sites": {"about": "The 11 most disturbed of the boundary's unlike sites, and then the bulk's.", "columns": ["element", "height_over_the_boundary_A", "in_each_repeat", "bonds", "shortest_bond_A", "mean_bond_A", "voronoi_volume_A3", "bader_charge_e"], "rows": [["Si", 0.24, 1, 4, 2.46, 2.69, 13.2, -0.13], ["Mo", 0.49, 1, 10, 2.52, 2.65, 14.2, 0.26], ["Si", -0.73, 1, 4, 2.47, 2.59, 13.4, -0.13], ["Si", 0.98, 1, 5, 2.49, 2.65, 14.9, -0.15], ["Mo", -1.11, 1, 8, 2.46, 2.57, 14.4, 0.17], ["Si", 1.65, 1, 4, 2.54, 2.6, 13.4, -0.12], ["Si", -1.69, 1, 5, 2.53, 2.61, 13.1, -0.1], ["Mo", 2.06, 1, 9, 2.49, 2.6, 14.0, 0.17], ["Si", -1.99, 1, 5, 2.52, 2.62, 14.4, -0.11], ["Mo", -2.61, 1, 10, 2.54, 2.64, 13.9, 0.22], ["Si", 2.56, 1, 5, 2.57, 2.61, 13.2, -0.1], ["Mo", "bulk", null, 10, 2.6, 2.61, 13.3, 0.15], ["Si", "bulk", null, 5, 2.6, 2.61, 13.4, -0.08]]}, "r²SCAN_other_forms": [{"repeat_in_coincidence_cells": 3, "boundary_energy_J_m2": 2.316, "excess_volume_A3_per_A2": 0.45}, {"repeat_in_coincidence_cells": 3, "boundary_energy_J_m2": 2.317, "excess_volume_A3_per_A2": 0.44}], "r²SCAN_structure": {"about": "The relaxed bicrystal, in Cartesian Å. One boundary lies at z = 12.02, and the other at about 0.", "cell": [[4.528, 0.0, 0.0], [-2.264, 5.982, 0.0], [0.0, 0.0, 24.034]], "atoms": ["Si 0.81 2.63 0.24", "Mo 0.06 5.03 0.49", "Si 2.65 1.52 0.98", "Si 2.45 4.25 1.65", "Mo 0.24 0.78 2.06", "Si 0.17 3.34 2.56", "Si 0.21 5.93 3.01", "Mo 2.47 2.51 3.51", "Si 2.47 5.08 4.05", "Si 0.20 1.65 4.49", "Mo 0.21 4.21 4.99", "Si 2.47 0.78 5.51", "Si 2.47 3.36 5.97", "Mo -2.05 5.92 6.47", "Si 0.21 2.51 7.00", "Si 0.21 5.08 7.47", "Mo 2.47 1.64 7.96", "Si 2.47 4.23 8.47", "Si 0.21 0.78 8.91", "Mo 0.20 3.35 9.41", "Si 0.21 5.86 10.02", "Si 2.50 2.54 10.33", "Mo 2.50 5.12 10.91", "Si 0.00 1.56 11.29", "Si 1.46 3.35 12.26", "Mo 2.21 0.95 12.51", "Si -0.39 4.46 13.00", "Si -0.19 1.73 13.67", "Mo 2.02 5.21 14.08", "Si 2.09 2.64 14.58", "Si 2.05 0.05 15.03", "Mo -0.20 3.48 15.53", "Si -0.21 0.90 16.07", "Si 2.06 4.33 16.51", "Mo 2.05 1.77 17.01", "Si -0.21 5.20 17.52", "Si -0.21 2.62 17.99", "Mo 4.32 0.06 18.49", "Si 2.05 3.47 19.02", "Si 2.05 0.90 19.49", "Mo -0.21 4.34 19.98", "Si -0.21 1.75 20.49", "Si 2.05 5.20 20.93", "Mo 2.07 2.63 21.43", "Si 2.05 0.12 22.04", "Si -0.24 3.44 22.35", "Mo -0.24 0.86 22.92", "Si 2.27 4.42 23.31"]}, "notes_on_the_results": {"doubts": ["In r²SCAN the cleaved cell is spin-polarised."]}, "run_times": ["search for the boundary's low forms, on the learned potential NEP89 (in LAMMPS) and the learned potential PET-MAD, 2 runs: 406 to 418 s each on 16 vCPUs (AMD EPYC, Intel Xeon).", "r²SCAN relaxation of the bulk, in our DFT code (3 atoms): 138 s on 16 vCPUs (AMD EPYC).", "r²SCAN relaxation of one form of the boundary, with single points of it and of the perfect crystal, in our DFT code, 5 runs (48 to 102 atoms): 85 to 249 s each on 16 vCPUs (AMD EPYC).", "r²SCAN relaxation of one form of the boundary, with single points of it and of the perfect crystal, in our DFT code, 2 runs (138 to 156 atoms): 169 to 232 s each on 32 vCPUs (AMD EPYC).", "choice of the supercell (144 atoms): 2 s on 16 vCPUs (Intel Xeon).", "r²SCAN relaxation of the boundary's supercell, in our DFT code, 2 runs (144 atoms): 30 to 58 s each on 16 vCPUs (AMD EPYC).", "search for the weakest cut, on the learned potential PET-MAD (48 atoms): 38 s on 16 vCPUs (Intel Xeon).", "r²SCAN relaxation and single point of the cleaved cell, in our DFT code, 2 runs (48 atoms): 343 to 405 s each on 16 vCPUs (AMD EPYC).", "r²SCAN single points of the bicrystal and the perfect crystal, in our DFT code (48 atoms): 221 s on 16 vCPUs (AMD EPYC).", "PBEsol relaxation of the bulk, in our DFT code (3 atoms): 99 s on 16 vCPUs (AMD EPYC).", "PBEsol single points of the bicrystal and the perfect crystal, in our DFT code (48 atoms): 80 s on 16 vCPUs (AMD EPYC).", "PBEsol single point of the cleaved cell, in our DFT code (48 atoms): 164 s on 16 vCPUs (AMD EPYC).", "RPBE relaxation of the bulk, in our DFT code (3 atoms): 151 s on 16 vCPUs (AMD EPYC).", "RPBE single points of the bicrystal and the perfect crystal, in our DFT code (48 atoms): 86 s on 16 vCPUs (AMD EPYC).", "RPBE single point of the cleaved cell, in our DFT code (48 atoms): 252 s on 16 vCPUs (AMD EPYC).", "r²SCAN single points of the bicrystal and the perfect crystal, in our DFT code, 2 runs (138 to 156 atoms): 383 to 386 s each on 32 vCPUs (AMD EPYC)."]}